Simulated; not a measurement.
{"property": "segregation of a dopant, solute or vacancy to a planar fault", "host": "GaAs", "host_structure": "zinc-blende", "fault": "coherent twin boundary on (1 1 1)", "guest": "S on a site of As, at a charge of +1", "series": ["Guests on sites of As at the coherent twin boundary on (1 1 1) in zinc-blende GaAs"], "definition": "A segregation energy is that of the cell with the guest at a site, less that with it at the reference, 7.8 Å from the fault's middle. A negative one means that the fault binds the guest. The twin is a rotated one, which keeps the crystal's polarity. The cell has a uniform background of opposite charge, and no free carriers. The record is for this charge alone, which needn't be the stable one. The fault is polar: in r²SCAN an electron's potential energy steps by +0.001 eV across it, as the height rises towards the cation face. So a positive guest lies 0.001 eV higher anywhere below the fault, until free carriers screen the step. Its energies are shifted to count from the crystal on the other side, with the repeated cell's own field taken out. Every method takes r²SCAN's step, so they agree more than they otherwise would. ", "method": "r²SCAN in VASP 6.6.1, with plane waves and PAW, in a fixed periodic cell of 240 sites, in which the faults lie 16 Å apart and the guest 13.9 Å from its images. The learned potential PET-MAD, which knows no charge, relaxed 20 starts, with the guest or its neighbours pushed off each site. r²SCAN relaxed every atom, from each ideal site, shaken and without symmetry. It took the PAW files As, Ga and S, and our own optimiser moved the atoms. Any Bader charges are critic2's, on VASP's grid, and any moments are within the PAW spheres. The plane waves had a cutoff of 350 eV, with Gaussian smearing of 0.01 eV, and energies are taken to zero width. The k-mesh was 2×2×1, shifted off Γ. Each final structure was run with and without spin, unless it had closed shells and a gap of over 0.4 eV, and the lower state kept. HSE06 and PBEsol repeated the main sites as single points on r²SCAN's structures, at 350 and 350 eV. The structures were scaled by 1.002 for PBEsol, which brings the pure host to that functional's own volume. HSE06 began from r²SCAN's spin, at the one k-point (¼, ¼, ¼) and with a coarser grid for the orbitals, and its energies add r²SCAN's change from those to its own mesh and grid. There is no spin–orbit coupling, and no vibration or temperature. Neighbours are listed out to 3.00 Å, or to 1.22 times the nearest one's distance if that is more. The clean fault's and the perfect crystal's values are from smaller cells, with their own meshes and cutoffs. VASP's warning BRMIX is harmless where it comes from starting a charged cell with neutral atoms' densities.", "known_errors": "No segregation energy has been checked against a measurement. Wider or longer cells moved ten guests' energies by 0.003 eV (3%) on average, and at most by 0.019. A search with about three times the starts, and harder shakes, changed one of 32 cases drawn at random by over 0.01 eV: an interstitial H, by 0.08. None of those guests had a lone pair. Any checks and tests that are quoted were made in another program, our DFT code, on like cells. On 33 cases in semiconductors, the two programs' segregation energies differed on average by 0.005 eV (2%) in r²SCAN and 0.004 (2%) in HSE06, and at most by 0.04 of 1.5 eV.", "segregation_energy_on_the_site_nearest_the_fault's_middle_eV": {"r2SCAN": -0.02, "HSE06": -0.018, "PBEsol": -0.022}, "agreement": "The methods agree on the sign. They span 0.004, or 20% of their mean size.", "sites": [{"height_ang": 1.23, "segregation_energy_eV": {"r2SCAN": -0.02, "HSE06": -0.018, "PBEsol": -0.022}, "r2SCAN": {"without_the_guest": {"stacking": "hexagonal", "neighbours_ang": "3 Ga at 2.456, 1 Ga at 2.469"}, "neighbours_ang": "3 Ga at 2.489, 1 Ga at 2.507", "move_off_the_site_ang": 0.01, "bader_charge_e": -0.9, "gap_on_a_mesh_that_misses_the_band_edges_eV": 1.5}}, {"height_ang": -2.06, "segregation_energy_eV": {"r2SCAN": -0.005, "HSE06": -0.002, "PBEsol": -0.006}, "r2SCAN": {"without_the_guest": {"stacking": "cubic", "neighbours_ang": "4 Ga at 2.457"}, "neighbours_ang": "3 Ga at 2.489, 1 Ga at 2.492", "move_off_the_site_ang": 0.0, "bader_charge_e": -0.9, "gap_on_a_mesh_that_misses_the_band_edges_eV": 1.48}}, {"height_ang": 4.51, "segregation_energy_eV": {"r2SCAN": 0.003}, "r2SCAN": {"without_the_guest": {"stacking": "cubic", "neighbours_ang": "4 Ga at 2.455"}, "neighbours_ang": "3 Ga at 2.488, 1 Ga at 2.492", "move_off_the_site_ang": 0.01, "bader_charge_e": -0.9, "gap_on_a_mesh_that_misses_the_band_edges_eV": 1.53}}, {"height_ang": -5.33, "segregation_energy_eV": {"r2SCAN": 0.0}, "r2SCAN": {"without_the_guest": {"stacking": "cubic", "neighbours_ang": "4 Ga at 2.456"}, "neighbours_ang": "4 Ga at 2.489", "move_off_the_site_ang": 0.0, "bader_charge_e": -0.9, "gap_on_a_mesh_that_misses_the_band_edges_eV": 1.54}}, {"height_ang": 7.78, "role": "the reference", "stands_at_eV": 0.0, "r2SCAN": {"without_the_guest": {"stacking": "cubic", "neighbours_ang": "4 Ga at 2.456"}, "neighbours_ang": "4 Ga at 2.489", "move_off_the_site_ang": 0.0, "bader_charge_e": -0.9, "gap_on_a_mesh_that_misses_the_band_edges_eV": 1.54}}], "clean_fault_r2SCAN": {"energy_mJ_per_m2": 24.1, "expansion_along_the_normal_ang": 0.014, "volume_for_each_site_ang3": 22.83}, "perfect_crystal_r2SCAN": {"space_group": "F-43m (216)", "unstrained_cell_to_which_the_indices_refer": {"a_ang": 5.672, "b_ang": 5.672, "c_ang": 5.672, "alpha": 90.0, "beta": 90.0, "gamma": 90.0}, "bulk_modulus_at_fixed_shape_and_sites_GPa": 74, "unstrained_gap_on_its_own_denser_mesh_eV": 0.98}, "structures_r2SCAN": {"about": "The atoms are those nearest the guest, in Å from it, with z along the fault's normal.", "cell_ang": [[12.032, -6.947, 0.0], [0.0, 13.893, 0.0], [0.0, 0.0, 32.775]], "at_a_height_of_1.23_ang": ["S 0.000 0.000 0.000", "Ga 2.032 1.173 0.828", "Ga -2.032 1.173 0.828", "Ga 0.000 -2.348 0.829", "Ga 0.002 0.000 -2.507", "As -1.986 1.147 3.268", "As 1.988 1.147 3.268", "As 0.001 -2.295 3.268", "As 1.984 3.470 -0.013", "As -3.997 -0.017 -0.013", "As -1.984 3.470 -0.013", "As 3.998 -0.017 -0.013", "As -2.013 -3.454 -0.013", "As 2.013 -3.455 -0.013", "As -2.010 1.160 -3.273", "As 2.012 1.160 -3.274", "As 0.001 -2.323 -3.274"], "at_the_reference": ["S 0.000 0.000 0.000", "Ga 2.031 1.173 0.832", "Ga -2.031 1.174 0.831", "Ga -0.001 0.000 -2.490", "Ga 0.000 -2.347 0.832", "As 1.987 1.147 3.272", "As 0.000 -2.294 3.273", "As -1.987 1.147 3.272", "As 1.987 3.469 -0.010", "As 3.998 -0.014 -0.010", "As -2.010 -1.159 -3.256", "As 2.009 -1.159 -3.256", "As -2.011 -3.456 -0.010", "As -3.998 -0.014 -0.010", "As 2.011 -3.456 -0.010", "As 0.000 2.321 -3.256", "As -1.988 3.470 -0.010"]}, "run_times": ["r²SCAN relaxation of the perfect crystal, in VASP (2 atoms): 119 s on 16 vCPUs (AMD EPYC).", "r²SCAN relaxation of a fault, with single points of it and of the perfect crystal, in VASP, 2 runs (20 to 44 atoms): 1,407 to 1,869 s each on 32 vCPUs (AMD EPYC).", "a search of a guest's sites and forms on the learned potential PET-MAD (240 atoms): 78 s on 16 vCPUs (Intel Xeon).", "r²SCAN runs of the wide cell without a guest, in VASP, 2 runs (240 atoms): 903 to 3,618 s each on 32 vCPUs (AMD EPYC).", "r²SCAN relaxation and single point of a guest at one site, in VASP, 5 runs (240 atoms): 2,163 to 3,919 s each on 32 vCPUs (AMD EPYC).", "HSE06 single points on r²SCAN's structures, in VASP, 3 runs (240 atoms): 4,554 to 10,919 s each on 32 vCPUs (AMD EPYC, Intel Xeon).", "PBEsol search for the perfect crystal's volume, in VASP (2 atoms): 22 s on 16 vCPUs (Intel Xeon).", "PBEsol single points on r²SCAN's structures, in VASP, 3 runs (240 atoms): 491 to 537 s each on 32 vCPUs (AMD EPYC)."]}